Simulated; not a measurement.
{"property": "local vibrational modes of a defect", "host": "bixbyite In₂O₃", "formula": "In2O3", "defect": "N on a site of O paired with Si on a site of In", "symbol": "N_O–Si_In", "charge": "+4", "space_group_of_the_host": "Ia-3", "series": ["Local modes of N on a site of O paired with another defect, in bixbyite In₂O₃", "Local modes of N_O–Si_In in bixbyite In₂O₃, by charge", "Local modes of N_O–Si_In(+4) across hosts"], "method": "Every value is calculated by DFT, and not measured, in the plane-wave PAW program VASP 6.6.1, and is in the meta-GGA r²SCAN unless it's under another method's name. The cell has 80 sites, on the lattice of r²SCAN in our DFT code, with one mean-value k-point, a cutoff of 500 eV and the PAW files In_d, N_GW_new, O_GW_new and Si. Its charge has a uniform background, and its forces no correction for that. Each run began with a rough one in PBEsol, from neutral atoms, whose mismatch in charge can set off a BRMIX warning there. The form and spin that it starts from were the lowest at this charge in HSE06, in a search of many sites, shapes and spins in our DFT code, on an earlier build, in which this charge is stable for some Fermi levels. That leaves out states whose carrier spreads into the host's bands. Such a search misses a lower form in about 4% of cases. r²SCAN relaxed that start, and moved each light atom (Si#1 and N#2) by ±0.02 Å along three axes. The other force constants began as the perfect supercell's in r²SCAN, with guessed springs for new bonds. Those that a local mode needs were then calculated, by further moves along it, until at least 95% of it lay along calculated moves. That analysis is by our own code. To compare methods, the screened hybrid HSE06 and the GGAs PBEsol and RPBE were each set to relax the defect in that cell, and to move it there along the highest of those modes, up to three (only the highest of a degenerate set), allowing for a small change in their shape. All keep that one lattice. Each method's own would change its values. There is no dispersion term, spin–orbit coupling, temperature or zero-point expansion of the lattice.", "lab_check": "For modes of heavier atoms, r²SCAN passed a check against 45 measured lines in semiconductors, with none in an oxide. It found no mode for one. Its harmonic values of the rest were 2.0% off on average and 9% at worst, and its changes between defects in one host were 8% off, with the right sign in 269 of the 270 that were over 3%. HSE06 was about 2% off, and PBEsol and RPBE 3 to 4% too low. Over both H and heavier atoms, 45 isotope shifts were 4.6% off. Most of the measured lines were read in abstracts, reviews and tables, and no mode in a gap of the host's bands was among them.", "known_error": "In 95 defects in oxides, nitrides and other crystals with wide gaps, a cell of about twice this size changed local modes by 0.5% on average and 2.6% at most, but for one that relaxed otherwise. A 2×2×2 k-mesh changed those of about 120 defects by 0.2% on average and 3% at most. Harder PAW files at 950 eV changed 115 defects' modes by 0.5% on average and 7% at most. Moving every atom changed three defects' by at most 0.2%. A mode near a band's edge can count as local in one cell and not in another, and one can be missed if it's weakly localised, above all in a gap, or if it lies mostly on a displaced neighbour. Under 1,000 cm⁻¹ HSE06's values, which come from its forces, are now and then rough. ", "definitions": "A local mode here lies outside the perfect crystal's phonon bands (over 1% above their top, or in a gap and 2.5% clear of them), and has at least 30% of its kinetic energy on the light atoms and their neighbours. The defect's other atoms may have modes of their own, which are given apart, and only where they were calculated and lie over 2% above the bands. The point group is that of the atoms within about 3 Å of the defect, to 0.05 Å. Modes that it makes degenerate are given as one, at their mean, since the cell's shape and its k-points can split them, and can lower the point group too. Wavenumbers are harmonic unless they're called anharmonic, and are for each element's commonest isotope. Whether a mode shows in infrared absorption or Raman scattering isn't calculated. A light atom's force constants and own wavenumbers are with every other atom held, along its three principal axes, and aren't lines of a spectrum. Its quartiles are those of the wavenumbers among which its kinetic energy along that axis is shared once all atoms move. Inside the host's bands these are rough, since they rest mostly on the perfect crystal's force constants, and are no sharp lines. A small v is a vacancy.", "notes": ["The perfect host's force constants were calculated with the PAW file In_d_GW in place of In_d.", "In the run with a net spin of 2 μB the energy stopped changing before the density was self-consistent, so that energy is rough.", "The calculated moves show that the defect has a further mode above the host's bands. It has no value here, as it lies mostly on other atoms, or wasn't calculated in full."], "structure_in_r²SCAN": {"shape": "One Si lies 0.74 Å from a 6-fold site of In, with 3 O at 1.61 to 1.65 Å and 1 N at 1.78 Å. One N lies between the sites, with 2 O at 1.44 to 1.49 Å and 1 Si at 1.78 Å. A 4-fold site of O is empty, 2.66 Å from the Si and 1.82 Å from the N. Those two atoms are 1.78 Å apart.", "point_group": "C1", "atoms_Å": {"Si#1": "0.000 0.000 0.000", "N#2": "0.058 -0.276 -1.759", "O#3": "0.671 0.906 -2.316", "O#4": "1.016 -1.397 -1.982", "O#5": "-1.462 0.556 0.374", "O#6": "0.573 -1.328 0.762", "O#7": "1.061 1.196 0.421", "O#8": "0.774 -3.943 -4.241"}, "largest_force_left_eV/Å": 0.007}, "electrons_in_r²SCAN": {"net_spin_μB": 0, "least_gap_within_one_spin_at_the_k_point_eV": 2.05, "energies_of_other_net_spins_above_it_unrelaxed_eV": {"2 μB": 2.28}}, "top_of_the_host's_phonon_bands_in_r²SCAN": "628 cm⁻¹, from the force constants of a perfect cell of 160 sites. Those lack the long-range field of the longest longitudinal optical waves, which may lie higher, or in a gap. Without that field a gap among the optical bands can also close, and a mode in it then isn't listed.", "local_modes": [{"r²SCAN_wavenumber_cm⁻¹": 992, "degeneracy": 1, "lies": "58% above the host's phonon bands", "motion": "It's shared by Si#1 and N#2.", "shares_of_its_kinetic_energy": {"N#2": 0.63, "Si#1": 0.13, "O#3": 0.12, "O#4": 0.07, "O#5": 0.05}, "moves_for_a_longest_of_1": {"Si#1": "-0.08 0.12 0.28", "N#2": "0.56 0.03 -0.83", "O#3": "-0.26 -0.23 0.21", "O#4": "-0.24 0.13 0.14", "O#5": "0.24 -0.07 -0.08", "O#7": "-0.06 -0.07 -0.03"}, "changes_of_bonds_with_those_moves": {"Si#1–O#5": -0.44, "Si#1–O#7": -0.2, "Si#1–N#2": 1.13, "N#2–O#3": -0.96, "N#2–O#4": -0.74}, "direction_of_N#2's_move": "11° from a ⟨110⟩ direction", "isotopes_in_r²SCAN": [{"change": "³⁰Si in place of ²⁸Si at Si#1", "wavenumber_cm⁻¹": 988, "shift_cm⁻¹": -3.8}, {"change": "¹⁵N in place of ¹⁴N at N#2", "wavenumber_cm⁻¹": 968, "shift_cm⁻¹": -23.6}], "by_method_cm⁻¹": {"r²SCAN": 992, "HSE06": 1054, "PBEsol": 982, "RPBE": 962}, "methods'_range_as_%_of_their_mean": 9.2}, {"r²SCAN_wavenumber_cm⁻¹": 979, "degeneracy": 1, "lies": "56% above the host's phonon bands", "motion": "It mainly stretches O#5–Si#1.", "shares_of_its_kinetic_energy": {"O#5": 0.44, "Si#1": 0.41, "O#6": 0.08, "N#2": 0.04}, "moves_for_a_longest_of_1": {"Si#1": "0.64 -0.34 0.05", "N#2": "0.20 -0.02 -0.26", "O#3": "-0.09 -0.07 0.07", "O#4": "-0.10 0.08 0.05", "O#5": "-0.92 0.29 0.25", "O#6": "-0.14 0.36 -0.19", "O#7": "-0.06 -0.05 -0.01"}, "changes_of_bonds_with_those_moves": {"Si#1–O#5": 1.69, "Si#1–O#6": -0.96, "Si#1–O#7": -0.25, "Si#1–N#2": 0.24, "N#2–O#3": -0.28, "N#2–O#4": -0.31}, "direction_of_Si#1's_move": "17° from a ⟨110⟩ direction", "isotopes_in_r²SCAN": [{"change": "³⁰Si in place of ²⁸Si at Si#1", "wavenumber_cm⁻¹": 965, "shift_cm⁻¹": -13.5}, {"change": "¹⁵N in place of ¹⁴N at N#2", "no_value": "It then mixes with other modes, or no longer counts as local."}, {"change": "¹⁸O in place of ¹⁶O at O#5", "wavenumber_cm⁻¹": 955, "shift_cm⁻¹": -23.9}], "by_method_cm⁻¹": {"r²SCAN": 979, "HSE06": 992, "PBEsol": 954, "RPBE": 968}, "methods'_range_as_%_of_their_mean": 3.8}, {"r²SCAN_wavenumber_cm⁻¹": 873, "degeneracy": 1, "lies": "39% above the host's phonon bands", "shares_of_its_kinetic_energy": {"O#6": 0.42, "Si#1": 0.35, "O#7": 0.1, "O#5": 0.09}, "moves_for_a_longest_of_1": {"Si#1": "0.24 0.59 -0.26", "N#2": "0.08 0.10 -0.06", "O#3": "-0.07 -0.12 0.06", "O#5": "-0.43 0.09 0.15", "O#6": "0.24 -0.86 0.46", "O#7": "-0.32 -0.35 -0.06"}, "changes_of_bonds_with_those_moves": {"Si#1–O#5": 0.53, "Si#1–O#6": 1.51, "Si#1–O#7": -0.99, "Si#1–N#2": -0.12, "N#2–O#3": -0.29}, "direction_of_Si#1's_move": "24° from a ⟨111⟩ direction", "isotopes_in_r²SCAN": [{"change": "³⁰Si in place of ²⁸Si at Si#1", "wavenumber_cm⁻¹": 863, "shift_cm⁻¹": -9.8}, {"change": "¹⁸O in place of ¹⁶O at O#6", "wavenumber_cm⁻¹": 858, "shift_cm⁻¹": -15.2}], "by_method_cm⁻¹": {"r²SCAN": 873, "HSE06": 882, "PBEsol": 846, "RPBE": 856}, "methods'_range_as_%_of_their_mean": 4.1}, {"r²SCAN_wavenumber_cm⁻¹": 842, "degeneracy": 1, "lies": "34% above the host's phonon bands", "shares_of_its_kinetic_energy": {"O#7": 0.55, "Si#1": 0.18, "O#6": 0.13, "O#5": 0.07, "N#2": 0.04}, "moves_for_a_longest_of_1": {"Si#1": "-0.26 -0.23 -0.25", "N#2": "0.23 0.08 -0.18", "O#3": "-0.09 -0.11 0.08", "O#4": "-0.08 0.05 0.04", "O#5": "-0.33 0.09 0.12", "O#6": "0.14 -0.42 0.22", "O#7": "0.66 0.73 0.15"}, "changes_of_bonds_with_those_moves": {"Si#1–O#5": 0.26, "Si#1–O#6": 0.51, "Si#1–O#7": 1.39, "Si#1–N#2": -0.11, "N#2–O#3": -0.39, "N#2–O#4": -0.21}, "isotopes_in_r²SCAN": [{"change": "³⁰Si in place of ²⁸Si at Si#1", "wavenumber_cm⁻¹": 837, "shift_cm⁻¹": -5.3}, {"change": "¹⁵N in place of ¹⁴N at N#2", "wavenumber_cm⁻¹": 841, "shift_cm⁻¹": -1.4}, {"change": "¹⁸O in place of ¹⁶O at O#7", "wavenumber_cm⁻¹": 814, "shift_cm⁻¹": -28.0}]}, {"r²SCAN_wavenumber_cm⁻¹": 738, "degeneracy": 1, "lies": "18% above the host's phonon bands", "shares_of_its_kinetic_energy": {"N#2": 0.49, "O#3": 0.35, "Si#1": 0.05, "O#4": 0.03, "O#6": 0.03}, "moves_for_a_longest_of_1": {"Si#1": "0.00 0.08 0.22", "N#2": "-0.09 -0.96 -0.27", "O#3": "0.21 0.71 -0.27", "O#4": "-0.16 0.15 0.08", "O#5": "-0.11 0.02 0.02", "O#6": "0.03 -0.21 0.07", "O#7": "0.07 0.10 -0.04", "O#8": "0.02 -0.05 -0.02"}, "changes_of_bonds_with_those_moves": {"Si#1–O#6": 0.18, "Si#1–N#2": 0.64, "N#2–O#3": 1.5, "N#2–O#4": -0.94}, "direction_of_N#2's_move": "16° from a ⟨100⟩ direction", "isotopes_in_r²SCAN": [{"change": "³⁰Si in place of ²⁸Si at Si#1", "wavenumber_cm⁻¹": 737, "shift_cm⁻¹": -1.2}, {"change": "¹⁵N in place of ¹⁴N at N#2", "wavenumber_cm⁻¹": 726, "shift_cm⁻¹": -11.9}, {"change": "¹⁸O in place of ¹⁶O at O#3", "wavenumber_cm⁻¹": 724, "shift_cm⁻¹": -14.3}]}, {"r²SCAN_wavenumber_cm⁻¹": 665, "degeneracy": 1, "lies": "6% above the host's phonon bands, but so near them that the longest longitudinal optical waves, which the cell lacks, may reach it", "shares_of_its_kinetic_energy": {"N#2": 0.32, "O#4": 0.21, "Si#1": 0.17, "O#8": 0.06, "O#7": 0.04}, "moves_for_a_longest_of_1": {"Si#1": "0.04 0.07 0.51", "N#2": "-0.72 0.40 -0.57", "O#3": "0.18 0.01 -0.03", "O#4": "0.48 -0.57 -0.19", "O#5": "-0.22 0.02 -0.07", "O#6": "0.02 -0.22 -0.05", "O#7": "0.20 0.23 -0.11", "O#8": "-0.19 0.34 0.15"}, "changes_of_bonds_with_those_moves": {"Si#1–N#2": 0.99, "N#2–O#3": -0.14, "N#2–O#4": 1.44}, "direction_of_N#2's_move": "13° from a ⟨111⟩ direction", "isotopes_in_r²SCAN": [{"change": "³⁰Si in place of ²⁸Si at Si#1", "wavenumber_cm⁻¹": 661, "shift_cm⁻¹": -3.7}, {"change": "¹⁵N in place of ¹⁴N at N#2", "wavenumber_cm⁻¹": 659, "shift_cm⁻¹": -6.2}, {"change": "¹⁸O in place of ¹⁶O at O#4", "wavenumber_cm⁻¹": 658, "shift_cm⁻¹": -6.6}]}], "light_atoms_in_r²SCAN": [{"atom": "Si#1", "neighbours_Å": {"O#5": 1.608, "O#6": 1.635, "O#7": 1.653, "N#2": 1.781}, "principal_axes": [{"axis": "-0.83 0.56 0.01", "force_constant_eV/Å²": 51.6, "own_wavenumber_cm⁻¹": 708, "quartiles_cm⁻¹": [290, 530, 980]}, {"axis": "0.53 0.77 0.35", "force_constant_eV/Å²": 38.9, "own_wavenumber_cm⁻¹": 615, "quartiles_cm⁻¹": [280, 490, 840]}, {"axis": "-0.19 -0.30 0.94", "force_constant_eV/Å²": 37.1, "own_wavenumber_cm⁻¹": 601, "quartiles_cm⁻¹": [280, 510, 740]}]}, {"atom": "N#2", "neighbours_Å": {"O#3": 1.444, "O#4": 1.491, "Si#1": 1.781}, "principal_axes": [{"axis": "-0.54 0.02 0.84", "force_constant_eV/Å²": 37.6, "own_wavenumber_cm⁻¹": 854, "quartiles_cm⁻¹": [530, 990, 990]}, {"axis": "0.25 0.96 0.15", "force_constant_eV/Å²": 17.2, "own_wavenumber_cm⁻¹": 578, "quartiles_cm⁻¹": [220, 620, 740]}, {"axis": "-0.80 0.29 -0.52", "force_constant_eV/Å²": 14.1, "own_wavenumber_cm⁻¹": 524, "quartiles_cm⁻¹": [280, 550, 670]}]}], "bonds_by_method_Å": {"mean from Si#1 to O#5, O#6 and O#7": {"r²SCAN": 1.632, "HSE06": 1.63, "PBEsol": 1.643, "RPBE": 1.642}, "mean from N#2 to O#3 and O#4": {"r²SCAN": 1.467, "HSE06": 1.439, "PBEsol": 1.453, "RPBE": 1.474}}, "host_crystal": {"primitive_cell_Å": ["5.0785 5.0785 5.0785", "5.0785 -5.0785 -5.0785", "-5.0785 5.0785 -5.0785"], "supercell_matrices": {"80 sites": [[1, 0, 1], [0, 1, 1], [-1, -1, 0]]}}, "run_times": ["r²SCAN relaxation, force constants and local modes, in VASP, in the small cell (80 atoms): 9,048 s on 16 vCPUs (Intel Xeon).", "HSE06 relaxation and displacements, in VASP, in the small cell (80 atoms): 4,061 s on 32 vCPUs (AMD EPYC).", "PBEsol relaxation and displacements, in VASP, in the small cell (80 atoms): 488 s on 16 vCPUs (AMD EPYC).", "RPBE relaxation and displacements, in VASP, in the small cell (80 atoms): 739 s on 16 vCPUs (AMD EPYC).", "r²SCAN single point at another spin, in VASP, in the small cell (80 atoms): 634 s on 16 vCPUs (Intel Xeon)."]}